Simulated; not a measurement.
{"material": "amorphous Si₈₁Y₁₉ oxide", "family": "silicate, aluminate and oxynitride glasses", "design": {"Al": 0, "Mg": 0, "Sr": 0, "La": 0, "Y": 19, "Sc": 0, "Ta": 0, "Ti": 0, "nitrogen": 0}, "nominal_atomic_percent": {"Si": 27.88, "Y": 6.54, "O": 65.58}, "method": "One small cell of this glass, which a learned potential quenched from the melt. r²SCAN in the DFT code relaxed the atoms without spin, in a cell whose volume the potential had set, and HSE06 was run on the result. A gap lies between a cell's highest filled and lowest empty levels at Γ, so tail and defect states count. The formation energy is from the elements' crystals and O₂ and N₂ molecules, with no correction. The quench is many orders of magnitude faster than any real melt's, and the glass has no hydrogen or pores, so a deposited film may be denser or lighter. This composition may crystallise or unmix when it is really melted.", "check_against_measurements": "None of these values has been checked against measurements.", "atoms_in_the_cell": {"O": 53, "Si": 22, "Y": 6}, "shows_crystalline_order": false, "formation_energy_ev_per_atom": -3.085, "r2scan_gap_ev": 4.9, "hse06_gap_ev": 5.993, "relaxation": {"converged": true, "steps": 9, "energy_change_ev": -0.107, "largest_force_left_ev_per_angstrom": 0.041}, "structure_from_the_learned_potential": {"cubic_cell_side_angstrom": 10.62, "positions_angstrom": {"O": [[8.264, 4.511, 5.481], [1.755, 8.385, 3.691], [4.554, 9.29, 7.38], [3.885, 10.15, 3.878], [5.593, 6.554, 1.803], [4.471, 4.325, 2.739], [9.791, 5.123, 9.062], [6.874, 8.17, 7.203], [5.79, 8.479, 4.672], [6.649, 2.709, 2.807], [9.538, 9.537, 0.325], [3.496, 4.93, 7.184], [0.676, 7.097, 9.988], [8.999, 6.943, 0.396], [2.621, 5.017, 0.384], [7.558, 4.06, 0.296], [2.238, 6.452, 5.321], [8.049, 7.136, 5.061], [1.833, 9.825, 5.893], [2.129, 3.855, 5.066], [5.486, 7.534, 9.336], [2.574, 1.172, 10.214], [1.099, 3.232, 9.011], [8.045, 0.984, 10.499], [0.004, 4.898, 0.884], [8.387, 5.249, 3.008], [10.16, 0.041, 6.094], [9.801, 3.197, 7.142], [7.267, 8.492, 1.379], [10.297, 3.096, 4.407], [9.605, 1.101, 2.031], [2.066, 0.119, 1.979], [5.193, 2.817, 0.633], [1.976, 9.255, 10.347], [2.634, 7.511, 8.363], [1.536, 5.908, 2.697], [0.496, 9.084, 8.137], [6.37, 10.064, 9.111], [6.47, 2.253, 9.035], [1.787, 1.408, 4.075], [3.882, 6.902, 3.495], [9.666, 8.565, 2.691], [1.43, 3.41, 2.441], [1.314, 0.944, 7.88], [6.098, 5.604, 4.317], [10.593, 1.21, 10.176], [0.899, 5.095, 7.09], [7.871, 9.833, 5.465], [4.246, 9.922, 0.939], [5.593, 4.797, 9.555], [8.336, 1.82, 5.482], [8.227, 0.627, 7.819], [4.052, 1.852, 2.738]], "Si": [[8.877, 8.414, 1.32], [5.756, 8.768, 8.288], [2.795, 10.414, 0.49], [7.748, 5.655, 4.415], [9.175, 3.205, 5.645], [0.083, 4.142, 8.106], [5.049, 5.771, 3.102], [3.056, 0.707, 3.19], [1.274, 1.633, 9.346], [2.263, 5.048, 6.198], [7.229, 0.805, 9.101], [9.481, 0.534, 0.515], [8.572, 0.419, 6.268], [0.844, 10.259, 7.054], [7.117, 8.375, 5.598], [2.23, 6.884, 3.724], [1.281, 2.986, 4.005], [10.207, 6.003, 10.375], [1.542, 4.781, 1.524], [6.235, 3.428, 10.159], [5.166, 2.9, 2.259], [1.482, 8.257, 9.167]], "Y": [[0.312, 9.965, 3.674], [6.804, 6.387, 0.059], [8.581, 3.27, 2.132], [5.344, 8.829, 2.428], [3.625, 8.71, 5.601], [3.653, 5.772, 9.16]]}}, "structure_relaxed_by_dft": {"cubic_cell_side_angstrom": 10.62, "positions_angstrom": {"O": [[8.28, 4.514, 5.483], [1.801, 8.377, 3.585], [4.531, 9.274, 7.377], [3.893, 10.182, 3.867], [5.554, 6.632, 1.833], [4.49, 4.359, 2.704], [9.8, 5.106, 9.087], [6.877, 8.202, 7.203], [5.802, 8.486, 4.673], [6.667, 2.744, 2.799], [9.574, 9.506, 0.331], [3.505, 5.021, 7.103], [0.678, 7.093, 10.012], [8.986, 6.914, 0.405], [2.611, 4.969, 0.364], [7.553, 4.051, 0.298], [2.094, 6.487, 5.316], [8.063, 7.141, 5.065], [1.751, 9.756, 5.838], [2.111, 3.896, 5.056], [5.489, 7.526, 9.318], [2.587, 1.185, 10.211], [1.097, 3.201, 9.001], [8.045, 0.947, 10.509], [0.01, 4.897, 0.893], [8.426, 5.268, 3.008], [10.133, 0.046, 6.143], [9.783, 3.185, 7.174], [7.291, 8.508, 1.364], [10.302, 3.077, 4.454], [9.632, 1.072, 1.999], [2.071, 0.154, 1.984], [5.202, 2.82, 0.629], [1.957, 9.283, 10.364], [2.647, 7.517, 8.429], [1.562, 5.895, 2.679], [0.503, 9.068, 8.145], [6.318, 10.062, 9.14], [6.465, 2.243, 9.043], [1.814, 1.428, 4.095], [3.876, 6.853, 3.612], [9.661, 8.525, 2.709], [1.409, 3.399, 2.448], [1.371, 0.898, 7.857], [6.136, 5.611, 4.298], [10.589, 1.152, 10.115], [0.896, 5.086, 7.128], [7.866, 9.836, 5.446], [4.26, 9.956, 0.928], [5.609, 4.798, 9.557], [8.317, 1.822, 5.51], [8.173, 0.595, 7.828], [4.069, 1.881, 2.741]], "Si": [[8.898, 8.398, 1.318], [5.742, 8.773, 8.284], [2.799, 10.435, 0.495], [7.773, 5.66, 4.412], [9.167, 3.195, 5.673], [0.078, 4.128, 8.124], [5.056, 5.795, 3.124], [3.064, 0.748, 3.189], [1.288, 1.599, 9.316], [2.225, 5.088, 6.186], [7.202, 0.788, 9.123], [9.497, 0.503, 0.494], [8.546, 0.412, 6.283], [0.832, 10.225, 7.046], [7.122, 8.374, 5.6], [2.22, 6.868, 3.724], [1.276, 2.993, 4.019], [10.211, 6.001, 10.389], [1.549, 4.76, 1.517], [6.233, 3.425, 10.152], [5.181, 2.937, 2.246], [1.479, 8.262, 9.192]], "Y": [[0.345, 9.92, 3.637], [6.776, 6.396, 0.074], [8.585, 3.297, 2.096], [5.385, 8.895, 2.425], [3.638, 8.736, 5.584], [3.657, 5.75, 9.128]]}}, "run_times": ["a learned potential's quench at 7 K/ps in LAMMPS, 4 melts to a run, 4 runs (398 to 401 atoms): 3,592 to 3,693 s each on 4 vCPUs (AMD EPYC).", "a learned potential's quench of 6 small cells in LAMMPS (81 atoms): 199 s on 4 vCPUs (AMD EPYC).", "r²SCAN relaxation, 6 runs (79 to 81 atoms): 30 to 96 s each on 16 vCPUs (AMD EPYC, Intel Xeon).", "r²SCAN single point, 6 runs (79 to 81 atoms): 4 to 13 s each on 16 vCPUs (AMD EPYC, Intel Xeon).", "HSE06 single point, 6 runs (79 to 81 atoms): 9 to 28 s each on 16 vCPUs (AMD EPYC, Intel Xeon)."]}